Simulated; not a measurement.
{"material": "amorphous Al₅₄Si₂₃Sr₂₃ oxide", "family": "silicate, aluminate and oxynitride glasses", "design": {"Al": 54, "Mg": 0, "Sr": 23, "La": 0, "Y": 0, "Sc": 0, "Ta": 0, "Ti": 0, "nitrogen": 0}, "nominal_atomic_percent": {"Al": 21.6, "Si": 9.2, "Sr": 9.2, "O": 60.0}, "method": "One small cell of this glass, which a learned potential quenched from the melt. r²SCAN in the DFT code relaxed the atoms without spin, in a cell whose volume the potential had set, and HSE06 was run on the result. A gap lies between a cell's highest filled and lowest empty levels at Γ, so tail and defect states count. The formation energy is from the elements' crystals and O₂ and N₂ molecules, with no correction. The quench is many orders of magnitude faster than any real melt's, and the glass has no hydrogen or pores, so a deposited film may be denser or lighter. This composition may crystallise or unmix when it is really melted.", "check_against_measurements": "None of these values has been checked against measurements.", "atoms_in_the_cell": {"Al": 18, "O": 49, "Si": 7, "Sr": 8}, "shows_crystalline_order": false, "formation_energy_ev_per_atom": -3.167, "r2scan_gap_ev": 4.199, "hse06_gap_ev": 5.251, "relaxation": {"converged": true, "steps": 6, "energy_change_ev": -0.082, "largest_force_left_ev_per_angstrom": 0.065}, "structure_from_the_learned_potential": {"cubic_cell_side_angstrom": 10.443, "positions_angstrom": {"Al": [[5.913, 6.222, 6.883], [0.747, 5.242, 6.32], [0.166, 2.966, 10.008], [2.108, 5.189, 9.173], [5.217, 1.022, 9.43], [3.397, 10.246, 1.173], [2.067, 7.724, 7.153], [3.477, 5.79, 4.881], [9.834, 8.307, 8.672], [10.108, 9.445, 5.922], [10.093, 8.922, 1.356], [0.769, 1.41, 2.356], [7.044, 8.484, 5.109], [0.141, 7.442, 3.875], [7.76, 7.463, 2.436], [4.794, 7.904, 2.746], [8.643, 5.874, 5.183], [9.389, 5.379, 8.438]], "O": [[5.849, 4.353, 2.716], [10.233, 1.543, 9.084], [0.741, 5.571, 8.09], [7.514, 5.995, 1.46], [0.365, 8.332, 7.201], [8.787, 7.145, 3.798], [8.118, 3.037, 2.061], [0.084, 5.915, 4.796], [6.354, 5.118, 8.193], [3.145, 1.841, 5.502], [3.662, 7.236, 3.88], [6.844, 2.184, 4.159], [5.113, 6.741, 1.448], [8.772, 6.965, 8.828], [0.743, 8.873, 4.671], [2.426, 0.863, 2.202], [7.281, 6.868, 5.908], [8.852, 9.754, 8.601], [4.542, 9.601, 2.351], [9.232, 4.975, 6.684], [1.789, 3.447, 9.494], [5.596, 9.435, 5.638], [3.691, 0.967, 10.312], [5.504, 4.425, 0.207], [8.465, 9.43, 5.385], [8.104, 4.494, 4.227], [8.332, 8.651, 1.307], [0.929, 2.195, 3.976], [4.923, 0.076, 7.924], [9.488, 4.286, 9.794], [10.119, 0.104, 1.993], [6.46, 8.106, 3.434], [0.349, 7.538, 2.171], [10.365, 0.552, 6.756], [2.25, 6.304, 6.126], [0.563, 2.785, 1.281], [2.791, 4.238, 4.104], [1.764, 6.033, 0.304], [0.365, 8.424, 10.172], [2.705, 8.706, 0.725], [6.44, 0.28, 10.358], [1.223, 3.532, 6.148], [4.882, 5.391, 5.796], [2.43, 7.457, 8.833], [3.165, 9.036, 6.691], [3.784, 4.939, 8.762], [5.212, 2.679, 8.691], [5.387, 7.794, 7.673], [8.051, 1.64, 7.368]], "Si": [[5.992, 5.383, 1.434], [7.183, 3.508, 3.281], [2.117, 2.95, 4.876], [1.869, 7.63, 10.35], [5.228, 4.3, 9.015], [9.243, 0.795, 8.016], [4.771, 9.158, 7.023]], "Sr": [[9.285, 2.558, 5.455], [2.97, 9.932, 4.328], [7.493, 0.603, 2.0], [6.841, 8.413, 9.704], [3.124, 3.19, 1.244], [5.753, 1.944, 6.288], [9.778, 4.93, 1.76], [2.192, 1.593, 7.9]]}}, "structure_relaxed_by_dft": {"cubic_cell_side_angstrom": 10.443, "positions_angstrom": {"Al": [[5.899, 6.233, 6.89], [0.728, 5.249, 6.325], [0.165, 2.957, 9.986], [2.112, 5.197, 9.158], [5.228, 1.018, 9.435], [3.39, 10.223, 1.167], [2.056, 7.728, 7.144], [3.462, 5.797, 4.878], [9.819, 8.293, 8.661], [10.088, 9.454, 5.908], [10.083, 8.919, 1.349], [0.798, 1.419, 2.337], [7.06, 8.478, 5.103], [0.12, 7.453, 3.887], [7.771, 7.492, 2.468], [4.775, 7.867, 2.736], [8.626, 5.891, 5.2], [9.379, 5.365, 8.449]], "O": [[5.866, 4.357, 2.729], [10.242, 1.511, 9.087], [0.73, 5.574, 8.093], [7.545, 6.014, 1.511], [0.347, 8.329, 7.189], [8.761, 7.223, 3.873], [8.152, 3.049, 2.1], [0.065, 5.917, 4.792], [6.366, 5.092, 8.155], [3.119, 1.834, 5.502], [3.623, 7.236, 3.866], [6.832, 2.214, 4.177], [5.102, 6.694, 1.443], [8.76, 6.954, 8.846], [0.726, 8.899, 4.654], [2.453, 0.864, 2.204], [7.282, 6.888, 5.951], [8.841, 9.746, 8.566], [4.522, 9.56, 2.333], [9.233, 4.974, 6.689], [1.779, 3.441, 9.437], [5.592, 9.421, 5.652], [3.697, 0.953, 10.309], [5.648, 4.398, 0.203], [8.44, 9.485, 5.396], [8.087, 4.52, 4.247], [8.32, 8.683, 1.322], [0.919, 2.207, 3.955], [4.934, 0.051, 7.939], [9.475, 4.259, 9.792], [10.148, 0.113, 1.966], [6.433, 8.089, 3.436], [0.3, 7.529, 2.18], [10.372, 0.559, 6.741], [2.233, 6.303, 6.125], [0.605, 2.787, 1.251], [2.784, 4.241, 4.14], [1.739, 6.029, 0.285], [0.351, 8.418, 10.159], [2.674, 8.697, 0.713], [6.448, 0.294, 10.368], [1.199, 3.527, 6.147], [4.869, 5.43, 5.792], [2.432, 7.44, 8.819], [3.166, 9.036, 6.686], [3.82, 4.953, 8.879], [5.209, 2.676, 8.709], [5.367, 7.788, 7.703], [8.069, 1.661, 7.377]], "Si": [[6.038, 5.375, 1.449], [7.199, 3.524, 3.302], [2.099, 2.95, 4.877], [1.854, 7.619, 10.328], [5.272, 4.295, 9.032], [9.251, 0.79, 8.002], [4.768, 9.142, 7.032]], "Sr": [[9.286, 2.593, 5.47], [2.981, 9.923, 4.315], [7.543, 0.642, 1.982], [6.84, 8.445, 9.705], [3.154, 3.156, 1.104], [5.787, 1.884, 6.287], [9.809, 4.937, 1.742], [2.176, 1.557, 7.875]]}}, "run_times": ["a learned potential's quench at 7 K/ps in LAMMPS, 4 melts to a run, 4 runs (397 to 400 atoms): 3,389 to 3,742 s each on 4 vCPUs (AMD EPYC).", "a learned potential's quench of 6 small cells in LAMMPS (80 atoms): 233 s on 4 vCPUs (AMD EPYC).", "r²SCAN relaxation, 6 runs (78 to 83 atoms): 24 to 81 s each on 16 vCPUs (AMD EPYC, Intel Xeon).", "r²SCAN single point, 6 runs (78 to 83 atoms): 7 to 11 s each on 16 vCPUs (AMD EPYC, Intel Xeon).", "HSE06 single point, 6 runs (78 to 83 atoms): 14 to 24 s each on 16 vCPUs (AMD EPYC, Intel Xeon)."]}